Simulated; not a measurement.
{"property": "nucleation of a metal on a surface: a small cluster, flat against heaped", "metal": "Au", "atoms": 6, "substrate": "bare RuAl(110)", "series": ["Au clusters on bare RuAl(110), by the number of atoms", "Clusters of 6 atoms on bare RuAl(110), by the metal", "Clusters of 6 Au atoms, by the substrate"], "slab": "The slab was cut from the bulk crystal, with 4 atomic layers. The lowest 2 are held at the bulk's places. Its cell has 64 atoms. In r²SCAN+rVV10 this slab is slightly lower with weak magnetic moments, which may be an artefact of the functional.", "method": "Plane-wave PAW DFT, with a dipole correction, a 3×3 k-mesh and 0.15 eV of Gaussian smearing, from which the energies are extrapolated to none. PBEsol (cutoff 420 eV) chose the structures. r²SCAN+rVV10 (450 eV) and RPBE (420 eV) relaxed those again wherever they give a value, with no wider search. All are on r²SCAN+rVV10's lattice. In the DFT code each final energy had a search for lower electronic states with collinear spins, which doesn't try every magnetic order. There is no spin–orbit, zero-point or thermal term, and no vibrations were calculated. The free atom is in each method's lowest state, which needn't be the real atom's.", "search": "The learned potentials PET-MAD-S v1.6.0 and PET-OMat-S v1.0.0 (with D3) and a third one relaxed 530 random, grown and altered starts, and any that split or came within 4.3 Å of its periodic image was dropped. PBEsol at 420 eV on a 2×2 k-mesh shifted off Γ began to relax 21 of their low structures, and went on with 7, of which 3 had the full settings. A potential also chose some of the relaxations' steps, but every structure here ends on DFT's own forces (at most 0.06 eV/Å, or 0.08 in the other relaxed methods). In r²SCAN+rVV10 the lone adatom is a lower one, at another site or spin than the one that is printed, from a separate search for its diffusion in the same cell. The clusters had no such search, so that is left out of the agreement on the binding's sign.", "definitions": "A cluster is heaped if an atom sits on top of others, or stands over 1.2 Å above one and clearly further from the slab, so an upright one counts. Any other is called flat, and can be tilted, puckered or even three-dimensional. Either may be a saddle. One under which a bond of the slab has parted counts apart, as reacted. Reactions, alloying and defects weren't searched for. But for their difference, the energies are of the lower of flat and heaped, and a positive binding is a gain.", "known_errors": "This method missed our own marks against measurements. In r²SCAN+rVV10, dimers' binding on metals had a median error of 47% (0.09 eV; always guessing the measured median gives 34%), too strong in 6 of 14, with the right sign in 10 of 11 changes over 0.1 eV. Lone atoms' binding, nearly all on metals, had a median error of 26% (0.53 eV; always guessing the measured median gives 15%), too strong in 21 of 26, with the right sign in 48 of 62 changes over 0.1 eV. Whether the flat cluster of six is the lower gave the observed wetting in 50 of 59 pairs, and wrongly said 'wets' in 9 and 'does not wet' in 0, while guessing that metals alone are wetted gets 50. No nitride, silica or passivated face was among these. A search of twice the effort from another seed, on 25 random pairs of this sort, ended over 0.1 eV lower for 8 of 129 structures and as much higher for 1 (by at most 1.2 eV, or 11% of that one's binding against free atoms). It found 6 forms that the first hadn't, and missed 3. With a denser mesh (and a metal one layer thicker) or a wider sheet, the binding per atom of 12 clusters of four against free atoms moved by at most 0.09 eV (2%). Heaped less flat moved by at most 0.11 eV (10% of its mean size), but for one case whose new search missed the lowest heap, by 2.0 eV.", "doubts": ["Some of these results are doubtful; see the notes after them."], "energies_eV": {"heaped less flat, for the whole cluster (positive if flat is lower)": {"PBEsol": 0.22, "r²SCAN+rVV10": 0.44, "RPBE": 0.18}, "binding per atom, against lone adatoms": {"PBEsol": 0.25, "r²SCAN+rVV10": 0.24, "RPBE": 0.06}, "binding of the last atom, against a lone adatom": {"PBEsol": 0.27, "r²SCAN+rVV10": 0.37, "RPBE": 0.03}, "energy per atom over the bulk metal": {"PBEsol": -0.14, "r²SCAN+rVV10": -0.09, "RPBE": -0.29}, "binding per atom, against free atoms": {"PBEsol": 3.87, "r²SCAN+rVV10": 3.91, "RPBE": 2.74}, "binding against two clusters, of 4 and 2 atoms": {"PBEsol": 0.34, "r²SCAN+rVV10": 0.6, "RPBE": 0.01}, "binding against two clusters, of 3 and 3 atoms": {"PBEsol": 0.55, "r²SCAN+rVV10": 0.69, "RPBE": -0.03}}, "agreement_on_the_sign": {"heaped less flat, for the whole cluster (positive if flat is lower)": "all 3 methods agree", "binding per atom, against lone adatoms": "all 2 methods agree"}, "structures_in_PBEsol": {"surface_cell_ang": [[11.91, 0.0], [-5.95, 8.42]], "flat": {"shape": "planar", "raised_atoms": 0, "distances_between_neighbours_ang": [2.73, 2.73, 2.73, 2.73, 2.88, 2.88, 2.99, 3.05], "each_atom's_nearest_in_the_slab_ang": ["Al 2.53, Al 2.57, Ru 2.76, Ru 2.89", "Ru 2.82, Ru 2.82", "Al 2.51, Al 2.55, Ru 2.76", "Al 2.51, Al 2.56, Ru 2.76", "Ru 2.68, Ru 2.68, Al 2.69", "Al 2.53, Al 2.57, Ru 2.76, Ru 2.89"], "heights_over_the_clean_slab's_highest_atom_but_H_ang": [1.95, 2.43, 1.93, 1.93, 2.16, 1.95], "largest_move_of_a_slab_atom_but_H_ang": 0.15, "bader_charge_e": -3.15, "atoms'_Hirshfeld_moments_muB": [0.0, 0.0, 0.0, 0.0, 0.0, 0.0], "moment_of_the_cell_muB": 0.0, "work_function_eV": 4.69, "binding_within_the_cluster_lifted_off_and_frozen_eV": 10.1, "binding_of_that_frozen_cluster_to_the_slab_eV": 13.11, "distance_to_its_periodic_image_ang": 4.7, "atoms_from_its_middle_ang": ["Au -1.50 1.44 -0.11", "Au 0.00 -0.79 0.37", "Au 1.52 -3.00 -0.13", "Au -1.52 -2.99 -0.13", "Au 0.00 3.89 0.10", "Au 1.50 1.44 -0.11"], "nearest_slab_atoms_ang": ["Al -3.07 -2.86 -2.10", "Al 3.07 -2.86 -2.09", "Al -3.06 1.32 -2.09", "Al 3.06 1.32 -2.09", "Al 0.00 -2.85 -2.18", "Al 0.00 1.28 -2.20", "Ru 1.53 3.41 -2.04", "Ru -1.54 3.41 -2.04", "Al 0.00 5.50 -2.05", "Ru 1.51 -4.96 -2.07", "Ru -1.51 -4.96 -2.07", "Ru 1.57 -0.77 -1.97", "Ru -1.57 -0.77 -1.97"]}, "heaped": {"shape": "three-dimensional", "raised_atoms": 1, "distances_between_neighbours_ang": [2.74, 2.74, 2.75, 2.75, 2.78, 2.8, 2.8, 2.86, 2.94, 2.94], "each_atom's_nearest_in_the_slab_ang": ["Al 2.53, Al 2.54, Ru 2.83, Ru 2.83", "Ru 2.64, Ru 2.71, Al 2.79", "Al 2.59, Ru 2.65, Ru 2.72", "Al 2.59, Ru 2.65, Ru 2.72", "Al 3.57", "Ru 2.64, Ru 2.71, Al 2.79"], "heights_over_the_clean_slab's_highest_atom_but_H_ang": [1.95, 2.17, 2.11, 2.11, 3.38, 2.17], "largest_move_of_a_slab_atom_but_H_ang": 0.11, "bader_charge_e": -2.24, "atoms'_Hirshfeld_moments_muB": [0.0, 0.0, 0.0, 0.0, 0.0, 0.0], "moment_of_the_cell_muB": 0.0, "work_function_eV": 4.99, "binding_within_the_cluster_lifted_off_and_frozen_eV": 11.91, "binding_of_that_frozen_cluster_to_the_slab_eV": 11.08, "distance_to_its_periodic_image_ang": 5.6, "atoms_from_its_middle_ang": ["Au 2.36 0.00 -0.36", "Au 0.81 2.33 -0.15", "Au -1.98 1.43 -0.20", "Au -1.98 -1.43 -0.20", "Au -0.02 0.00 1.06", "Au 0.81 -2.33 -0.15"], "nearest_slab_atoms_ang": ["Al 0.86 0.00 -2.40", "Al 4.00 0.00 -2.30", "Al -2.09 0.00 -2.36", "Ru -0.61 -2.16 -2.36", "Ru -0.61 2.16 -2.36", "Ru 2.46 -2.07 -2.29", "Ru 2.46 2.08 -2.29", "Ru -3.56 -2.12 -2.30", "Ru -3.56 2.13 -2.30", "Al 0.96 -4.18 -2.23", "Al 0.96 4.18 -2.23"]}}, "lone_adatom": {"binding_against_the_free_atom_eV": {"PBEsol": 3.62, "r²SCAN+rVV10": 3.67, "RPBE": 2.68}, "in_PBEsol": {"each_atom's_nearest_in_the_slab_ang": ["Al 2.57, Ru 2.63, Ru 2.63"], "heights_over_the_clean_slab's_highest_atom_but_H_ang": [2.08], "largest_move_of_a_slab_atom_but_H_ang": 0.08, "bader_charge_e": -0.52, "atoms'_Hirshfeld_moments_muB": [0.0], "moment_of_the_cell_muB": 0.0, "work_function_eV": 4.69}}, "free_atom's_unpaired_electrons": {"PBEsol": 1.0, "r²SCAN+rVV10": 1.0, "RPBE": 1.0}, "bulk_metal_cohesive_energy_eV": {"PBEsol": 3.73, "r²SCAN+rVV10": 3.82, "RPBE": 2.46}, "clean_slab_in_PBEsol": {"work_function_eV": 4.78}, "other_runs": "Those of the lone adatom, the clean slab and the other references are in this pair's record of two atoms, and each smaller cluster's in its own.", "notes_on_the_results": {"doubts": ["With 4 and 6 Au a learned potential gave a lower structure that came too near its periodic image, such as an endless chain, so a larger cell may hold a lower and longer shape.", "The program questioned the state or energy of the lone adatom in r²SCAN+rVV10 (lower_energy_magnetic_state), the flat cluster of 5 in r²SCAN+rVV10 (lower_energy_magnetic_state), the flat cluster in r²SCAN+rVV10 (lower_energy_magnetic_state) and the clean slab in r²SCAN+rVV10 (lower_energy_magnetic_state).", "The clean slab is magnetic in r²SCAN+rVV10, which may be an artefact, and the energies there include whatever of that magnetism the metal quenches."]}, "run_times": ["relaxations with a learned potential, and not DFT, 5 runs (70 atoms): 1 to 14 s each on one shared H100.", "search for a cluster's structures on the learned potential PET-MAD-S v1.6.0 (70 atoms): 424 s on 8 vCPUs (AMD EPYC).", "search for a cluster's structures on the learned potential PET-OMat-S v1.0.0 (70 atoms): 255 s on 8 vCPUs (AMD EPYC).", "PBEsol points of a first look at a cluster, in the DFT code, 8 runs (70 atoms): 9 to 14 s each on one H100.", "PBEsol points of a first look at a cluster (first steps chosen on PET-MAD-S v1.6.0, corrected to them), in the DFT code, 8 runs (70 atoms): 17 to 24 s each on one H100.", "PBEsol points of a first look at a cluster (first steps chosen on PET-OMat-S v1.0.0, corrected to them), in the DFT code, 5 runs (70 atoms): 15 to 32 s each on one H100.", "PBEsol points that relax a cluster (first steps chosen on PET-OMat-S v1.0.0, corrected to them), in the DFT code (70 atoms): 18 s on one H100.", "PBEsol points that relax a cluster, with the search for lower states (first steps chosen on PET-MAD-S v1.6.0, corrected to them), in the DFT code, 2 runs (70 atoms): 26 to 37 s each on one H100.", "PBEsol points that relax a cluster, with the search for lower states (first steps chosen on PET-OMat-S v1.0.0, corrected to them), in the DFT code (70 atoms): 30 s on one H100.", "r²SCAN+rVV10 points that relax a cluster, with the search for lower states (first steps chosen on PET-MAD-S v1.6.0, corrected to them), in the DFT code, 2 runs (70 atoms): 34 to 36 s each on one H100.", "RPBE points that relax a cluster, with the search for lower states (first steps chosen on PET-MAD-S v1.6.0, corrected to them), in the DFT code, 2 runs (70 atoms): 28 s each on one H100.", "PBEsol single points of a cluster lifted off its slab, with the search for lower states, in the DFT code, 2 runs (6 atoms): 9 to 12 s each on one H100."]}